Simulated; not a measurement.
{"property": "local vibrational modes of a defect", "host": "monoclinic ZrO₂", "formula": "ZrO2", "defect": "Al on a site of Zr paired with an interstitial H", "symbol": "Al_Zr–H_i", "charge": "-2", "space_group_of_the_host": "P2_1/c", "series": ["Local modes of an interstitial H paired with another defect, in monoclinic ZrO₂", "Local modes of Al_Zr–H_i in monoclinic ZrO₂, by charge", "Local modes of Al_Zr–H_i(-2) across hosts"], "method": "Every value is calculated by DFT, and not measured, in the plane-wave PAW program VASP 6.6.1, and is in the meta-GGA r²SCAN unless it's under another method's name. The cell has 144 sites, on the lattice of r²SCAN in our DFT code, with one mean-value k-point, a cutoff of 500 eV and the PAW files Al, H_GW, O_GW_new and Zr_sv_GW. Its charge has a uniform background, and its forces no correction for that. Each run began with a rough one in PBEsol, from neutral atoms, whose mismatch in charge can set off a BRMIX warning there. The form and spin that it starts from were the lowest at this charge in HSE06, in a search of many sites, shapes and spins in our DFT code, on an earlier build, in which this charge is stable for some Fermi levels. That leaves out states whose carrier spreads into the host's bands. Such a search misses a lower form in about 4% of cases. r²SCAN relaxed that start, and moved each light atom (H#1 and Al#2) by ±0.02 Å along three axes. The other force constants began as the perfect supercell's in r²SCAN, with guessed springs for new bonds. Those that a local mode needs were then calculated, by further moves along it, until at least 95% of it lay along calculated moves. That analysis is by our own code. To compare methods, r²SCAN, the screened hybrid HSE06 and the GGAs PBEsol and RPBE were each set to relax the defect in a cell of 72 sites with one k-point, and to move it there along the highest of those modes, up to three (only the highest of a degenerate set), allowing for a small change in their shape. All keep that one lattice. Each method's own would change its values. There is no dispersion term, spin–orbit coupling, temperature or zero-point expansion of the lattice.", "lab_check": "For modes of H, r²SCAN passed a check against 43 measured lines, mostly stretches, in Si, Ge, III–V and II–VI compounds and oxides. Taking the anharmonic fundamental where one is given, it was 3.3% off on average and 12% at worst, and its changes between defects in one host were 15% off, with the right sign in all 61 that were over 3%. Ten of those stretches have only a harmonic value, which was 5% too high on average. With the same anharmonic shifts, HSE06 was about 4% off (mostly too high), PBEsol 6% (mostly too low) and RPBE 3%. For modes of heavier atoms, r²SCAN passed a check against 45 measured lines in semiconductors, with none in an oxide. It found no mode for one. Its harmonic values of the rest were 2.0% off on average and 9% at worst, and its changes between defects in one host were 8% off, with the right sign in 269 of the 270 that were over 3%. HSE06 was about 2% off, and PBEsol and RPBE 3 to 4% too low. Over both H and heavier atoms, 45 isotope shifts were 4.6% off. Most of the measured lines were read in abstracts, reviews and tables, and no mode in a gap of the host's bands was among them.", "known_error": "Most defects' modes in such crystals differ by under 3% between this cell and a smaller one. But among those for which the smaller was given up, as here, they differed by up to 15%, and no cell larger than this one was tried. Harder PAW files at 950 eV changed 115 defects' modes by 0.5% on average and 7% at most. Moving every atom changed three defects' by at most 0.2%. A mode near a band's edge can count as local in one cell and not in another, and one can be missed if it's weakly localised, above all in a gap, or if it lies mostly on a displaced neighbour. Under 1,000 cm⁻¹ HSE06's values, which come from its forces, are now and then rough. ", "definitions": "A local mode here lies outside the perfect crystal's phonon bands (over 1% above their top, or in a gap and 2.5% clear of them), and has at least 30% of its kinetic energy on the light atoms and their neighbours. The defect's other atoms may have modes of their own, which are given apart, and only where they were calculated and lie over 2% above the bands. The point group is that of the atoms within about 3 Å of the defect, to 0.05 Å. Modes that it makes degenerate are given as one, at their mean, since the cell's shape and its k-points can split them, and can lower the point group too. Wavenumbers are harmonic unless they're called anharmonic, and are for each element's commonest isotope. Whether a mode shows in infrared absorption or Raman scattering isn't calculated. A light atom's force constants and own wavenumbers are with every other atom held, along its three principal axes, and aren't lines of a spectrum. Its quartiles are those of the wavenumbers among which its kinetic energy along that axis is shared once all atoms move. Inside the host's bands these are rough, since they rest mostly on the perfect crystal's force constants, and are no sharp lines. A small v is a vacancy.", "notes": ["A smaller cell, of 72 sites, was tried first and given up. A light atom's bond came out 2.7% off the search's.", "HSE06 has no values, as by our test it relaxed to another structure, or put the unpaired electrons elsewhere."], "structure_in_r²SCAN": {"shape": "One H lies between the sites, with 3 Zr at 1.96 to 2.19 Å and 4 O at 2.13 to 2.33 Å. One Al lies 0.36 Å from a 7-fold site of Zr, with 6 O at 1.86 to 2.41 Å. Those two atoms are 3.93 Å apart.", "point_group": "C1", "atoms_Å": {"H#1": "0.000 0.000 0.000", "Al#2": "-2.693 2.454 1.481", "O#3": "-4.249 1.428 1.494", "O#4": "-1.702 1.068 0.693", "O#5": "-3.317 3.150 -0.148", "O#6": "-3.536 3.859 2.457", "Zr#7": "0.132 1.926 -0.325", "O#8": "-1.057 3.540 0.873", "O#9": "-0.983 -1.704 0.851", "O#10": "1.568 0.699 -1.315", "Zr#11": "-0.325 -0.075 2.138", "Zr#12": "-1.983 -0.527 -0.771", "O#13": "0.907 1.462 1.570"}, "largest_force_left_eV/Å": 0.009}, "electrons_in_r²SCAN": {"net_spin_μB": 0, "least_gap_within_one_spin_at_the_k_point_eV": 3.37, "energies_of_other_net_spins_above_it_unrelaxed_with_72_sites_and_one_k_point_eV": {"2 μB": 3.79}}, "top_of_the_host's_phonon_bands_in_r²SCAN": "806 cm⁻¹, from the force constants of a perfect cell of 144 sites. Those lack the long-range field of the longest longitudinal optical waves, which may lie higher, or in a gap. Without that field a gap among the optical bands can also close, and a mode in it then isn't listed.", "local_modes": [{"r²SCAN_wavenumber_cm⁻¹": 1486, "degeneracy": 1, "lies": "84% above the host's phonon bands", "shares_of_its_kinetic_energy": {"H#1": 0.97}, "moves_for_a_longest_of_1": {"H#1": "-0.24 -0.95 0.18"}, "changes_of_bonds_with_those_moves": {"H#1–Zr#7": 0.99, "H#1–O#4": 0.23, "H#1–O#9": -0.97, "H#1–O#10": 0.6, "H#1–Zr#11": -0.25, "H#1–Zr#12": -0.38, "H#1–O#13": 0.58}, "isotopes_in_r²SCAN": [{"change": "D in place of H at H#1", "wavenumber_cm⁻¹": 1066, "shift_cm⁻¹": -420.0, "ratio_of_H's_to_D's": 1.394}], "by_method_with_72_sites_and_one_k_point_cm⁻¹": {"r²SCAN": 1465, "PBEsol": 1426, "RPBE": 1448}, "methods'_range_as_%_of_their_mean": 2.7}, {"r²SCAN_wavenumber_cm⁻¹": 1339, "degeneracy": 1, "lies": "66% above the host's phonon bands", "shares_of_its_kinetic_energy": {"H#1": 0.97, "O#4": 0.02}, "moves_for_a_longest_of_1": {"H#1": "0.78 -0.31 -0.54"}, "changes_of_bonds_with_those_moves": {"H#1–Zr#7": 0.16, "H#1–O#4": 1.0, "H#1–O#9": 0.34, "H#1–O#10": -0.82, "H#1–Zr#11": 0.64, "H#1–Zr#12": 0.45, "H#1–O#13": 0.25}, "isotopes_in_r²SCAN": [{"change": "D in place of H at H#1", "wavenumber_cm⁻¹": 966, "shift_cm⁻¹": -373.1, "ratio_of_H's_to_D's": 1.386}, {"change": "¹⁸O in place of ¹⁶O at O#4", "wavenumber_cm⁻¹": 1337, "shift_cm⁻¹": -1.7}], "by_method_with_72_sites_and_one_k_point_cm⁻¹": {"r²SCAN": 1344, "PBEsol": 1274, "RPBE": 1307}, "methods'_range_as_%_of_their_mean": 5.3}, {"r²SCAN_wavenumber_cm⁻¹": 957, "degeneracy": 1, "lies": "19% above the host's phonon bands", "shares_of_its_kinetic_energy": {"H#1": 0.79, "O#13": 0.09, "O#4": 0.03}, "moves_for_a_longest_of_1": {"H#1": "-0.57 -0.02 -0.82", "O#13": "0.05 0.07 0.02"}, "changes_of_bonds_with_those_moves": {"H#1–O#4": -0.21, "H#1–Zr#11": 0.73, "H#1–Zr#12": -0.81, "H#1–O#13": 0.86}, "isotopes_in_r²SCAN": [{"change": "D in place of H at H#1", "no_value": "It then mixes with other modes, or no longer counts as local."}, {"change": "¹⁸O in place of ¹⁶O at O#13", "wavenumber_cm⁻¹": 952, "shift_cm⁻¹": -4.3}], "by_method_with_72_sites_and_one_k_point_cm⁻¹": {"r²SCAN": 961, "PBEsol": 935, "RPBE": 939}, "methods'_range_as_%_of_their_mean": 2.8}], "light_atoms_in_r²SCAN": [{"atom": "H#1", "neighbours_Å": {"Zr#7": 1.958, "O#4": 2.126, "O#9": 2.144, "O#10": 2.163, "Zr#11": 2.164, "Zr#12": 2.192, "O#13": 2.329}, "principal_axes": [{"axis": "0.23 0.96 -0.17", "force_constant_eV/Å²": 8.01, "own_wavenumber_cm⁻¹": 1470, "quartiles_cm⁻¹": [1490, 1490, 1490]}, {"axis": "0.78 -0.29 -0.55", "force_constant_eV/Å²": 6.46, "own_wavenumber_cm⁻¹": 1320, "quartiles_cm⁻¹": [1340, 1340, 1340]}, {"axis": "-0.57 -0.01 -0.82", "force_constant_eV/Å²": 2.88, "own_wavenumber_cm⁻¹": 881, "quartiles_cm⁻¹": [960, 960, 960]}], "harmonic_zero_point_energy_saved_by_D_meV": 66}, {"atom": "Al#2", "neighbours_Å": {"O#3": 1.864, "O#4": 1.877, "O#5": 1.878, "O#6": 1.907, "O#8": 2.056}, "principal_axes": [{"axis": "-0.51 0.69 0.51", "force_constant_eV/Å²": 18.1, "own_wavenumber_cm⁻¹": 427, "quartiles_cm⁻¹": [350, 420, 470]}, {"axis": "0.86 0.40 0.32", "force_constant_eV/Å²": 15.1, "own_wavenumber_cm⁻¹": 390, "quartiles_cm⁻¹": [310, 370, 430]}, {"axis": "-0.01 -0.60 0.80", "force_constant_eV/Å²": 11.6, "own_wavenumber_cm⁻¹": 341, "quartiles_cm⁻¹": [120, 320, 410]}]}], "bonds_by_method_with_72_sites_and_one_k_point_Å": {"H#1–Zr#7": {"r²SCAN": 1.968, "PBEsol": 1.975, "RPBE": 1.969}, "mean from Al#2 to O#3, O#4, O#5 and O#6": {"r²SCAN": 1.903, "PBEsol": 1.91, "RPBE": 1.913}}, "host_crystal": {"primitive_cell_Å": ["5.1534 0.0000 -0.0098", "0.0000 5.2249 0.0000", "-0.8617 0.0000 5.2606"], "supercell_matrices": {"144 sites": [[-1, -2, -1], [1, -2, 1], [-2, 1, 1]], "72 sites": [[-1, 1, 1], [-1, -1, 1], [1, 0, 2]]}}, "run_times": ["r²SCAN relaxation, force constants and local modes, in VASP, in the small cell (73 atoms): 2,608 s on 16 vCPUs (AMD EPYC).", "r²SCAN relaxation, force constants and local modes, in VASP, in the main cell (145 atoms): 5,016 s on 32 vCPUs (Intel Xeon).", "r²SCAN relaxation and displacements, in VASP, in the small cell (73 atoms): 1,585 s on 16 vCPUs (AMD EPYC).", "HSE06 relaxation and displacements, in VASP, in the small cell (73 atoms): 4,826 s on 32 vCPUs (AMD EPYC).", "PBEsol relaxation and displacements, in VASP, in the small cell (73 atoms): 693 s on 16 vCPUs (AMD EPYC).", "RPBE relaxation and displacements, in VASP, in the small cell (73 atoms): 739 s on 16 vCPUs (AMD EPYC).", "r²SCAN single point at another spin, in VASP, in the small cell (73 atoms): 266 s on 16 vCPUs (Intel Xeon)."]}